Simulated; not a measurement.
{"formula": "GdPa2O6", "space_group": "Immm", "property": "Bader charges", "method": {"name": "r²SCAN, with Bader's analysis of the density", "program": "our DFT code", "known_error": "In our tests on over 100 crystals, our DFT code's and VASP's mean charges of an element differed by 0.01 e in the median, and by about 0.3 e at most, in perchlorates, where our DFT code's match a calculation with all the electrons."}, "notes": ["A Bader charge is not an oxidation state: in a salt it's usually smaller, and in an alloy it also counts how the atoms share the space.", "Our own script averages the atoms' charges, and gives any maximum of the density on a bond between two like atoms of a non-metal or metalloid to those atoms.", "Electrons between the atoms, as in an electride, count as an atom's unless the density has a maximum there.", "The values leave out spin–orbit coupling.", "The remaining notes are on the crystal's structure and ground state.", "Few compounds of Pa have been made, so a missing competing phase is likelier than usual.", "A partly filled 5f shell has several states in r²SCAN, and a calculation can end in one that is up to 0.1 eV per atom above the lowest, with another gap and another ranking of the magnetic orders.", "r²SCAN can give a metal moments that are too large, or that the real one lacks, and can choose the wrong order."], "caution": "The crystal's structure or ground state is in some doubt; see the notes after the results.", "values": {"mean_charges_e": {"Gd": 2.19, "Pa": 2.85, "O": -1.31}, "mean_basin_volumes_Å3": {"Gd": 13.8, "Pa": 15.6, "O": 12.5}}, "structure": {"cell": {"a": 3.865, "b": 5.439, "c": 11.429}, "sites": [["Gd", "2a", 0, 0, 0], ["Pa", "4i", 0, 0, 0.3349], ["O", "4h", 0, 0.2406, 0.5], ["O", "8l", 0, 0.2545, 0.171]], "relaxed_in": "r²SCAN", "starting_structure": "a guess, made by putting other elements into another crystal's structure, and relaxing or resizing it with learned potentials"}, "ground_state": {"method": "r²SCAN", "program": "our DFT code", "energy_above_hull_meV_per_atom": 0, "magnetic_order": "ferrimagnetic", "kind_of_order_is_decided_in_this_method": false}, "notes_on_the_results": {"notes": ["The remaining notes are on the crystal's structure and ground state.", "The ground state's moments on protactinium are the spins alone, without the orbital moments that spin–orbit coupling brings. The real moments on protactinium, and their order, may be quite different, or they may vanish.", "The magnetic order is undecided, since the lowest states are too close to rank with confidence.", "r²SCAN puts the filled 5f levels of protactinium too high and the empty ones too low, which can close a gap, and then makes its magnetic order unreliable. Such salts are usually insulators, so the real crystal may well have a gap.", "Spin–orbit coupling takes the ground state's density of states at the Fermi level from 0.36 to 0.66 per eV per atom. So large a change may come from a sharp peak, and is then unreliable."]}, "run_times": {"this_property": ["Our DFT code, r²SCAN single point with Bader charges (9 atoms, 960 k-points, spin-polarised): 32 s on 16 vCPUs (AMD EPYC)."]}}